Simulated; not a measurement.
{"formula": "CaLaCu2", "space_group": "P6_3/mmc", "property": "orbital make-up of the electronic states", "method": {"name": "r²SCAN, with Löwdin's projections of the states", "program": "our DFT code", "known_error": "In our tests on 61 crystals, our DFT code and VASP agreed within 0.05 eV on a centre and 1 point on a share nine times in ten, but another choice of orbitals often changes a share by 10 to 60% of itself, and typically moves a centre by 0.1 eV, or by 0.3 for an early metal's d and 0.7 for a metal's p."}, "notes": ["Our DFT code projects the states on free atoms' orbitals, made orthogonal by Löwdin's method, and our own script averages over energy, so counts and shares are approximate.", "A shell's centre is the mean energy of the middle 80% of its filled states, over all its element's atoms, and its marks are the means around their 10% and 90% points. Its count includes its share of the bonds, so a formally empty shell has one too.", "Energies are from the Fermi level, and states are counted down to −12 eV, or −17 for La 5d. A shell may have gaps between its marks, so its centre is a mean and needn't be a level. Weight in a distant band can pull a mark far out, and the centre too.", "Densities of states are of both spins, and are converged to about 5%, except beside narrow peaks and in dips. Those at the Fermi level are averaged over about 0.1 eV, so beside a steep edge they take in its tail.", "The rest of the states lies in shells that aren't named, such as most elements' outer s, or in no orbital, as between the atoms. Most metals' empty p shells aren't projected on, so their neighbours' counts and shares take in part of that weight.", "The empty d shell of Ca is projected on for the shares, and not for the counts.", "The d shells of Ca and La are wide enough to take in part of the neighbours' states, so their weight in the filled states and at the Fermi level can be too high.", "The f shell of La is empty in the free atom, so its count is mixed in from other states, and its weight in the filled states and at the Fermi level depends much on the projection."], "caution": "The crystal's structure or ground state is in some doubt; see the notes after the results.", "values": {"filled_shells": {"La 5d": {"electrons_per_atom": 2.8, "centre_eV": -1.6, "lower_mark_eV": -3.7, "upper_mark_eV": -0.2}, "La 4f": {"electrons_per_atom": 0.1, "centre_eV": -1.57, "lower_mark_eV": -3.4, "upper_mark_eV": -0.1}, "Cu 3d": {"electrons_per_atom": 9.8, "centre_eV": -2.91, "lower_mark_eV": -3.4, "upper_mark_eV": -2.4}}, "states_at_the_fermi_level_per_eV_per_atom": 0.9, "mean_states_per_eV_per_atom_in_ranges_from_the_fermi_level": {"−1.5 to 0 eV": 0.56, "−0.3 to 0 eV": 0.78, "0 to 0.3 eV": 0.81, "0 to 1.5 eV": 0.67}, "shares_at_the_fermi_level_percent": {"La 5d": 48, "Ca 3d": 16, "Cu 3d": 7, "La 4f": 4, "the rest": 25}, "states_at_the_fermi_level_per_eV_per_atom_of_its_element": {"Ca 3d": 0.57, "La 5d": 1.74, "La 4f": 0.13, "Cu 3d": 0.12}}, "structure": {"cell": {"a": 5.046, "c": 8.516}, "sites": [["Ca", "2a", 0, 0, 0], ["La", "2c", "1/3", "2/3", 0.25], ["Cu", "4f", "1/3", "2/3", 0.6058]], "relaxed_in": "r²SCAN", "starting_structure": "a guess, made by putting other elements into another crystal's structure, and relaxing or resizing it with learned potentials"}, "ground_state": {"method": "r²SCAN", "program": "our DFT code", "energy_above_hull_meV_per_atom": 55, "magnetic_order": "none"}, "notes_on_the_results": {"notes": ["Within 1.5 eV of the Fermi level the density of states, per eV and atom and averaged over about 0.1 eV, is highest (0.99) at the upper end of that range. Within 1.5 eV of the Fermi level it is lowest (0.22) at −1.30 eV.", "The remaining notes are on the crystal's structure and ground state.", "Another structure of this formula, one built by analogy with a form of LaEuCu₂, in space group P2_1/m, lies 51 meV per atom below the crystal."]}, "run_times": {"this_property": ["Our DFT code, r²SCAN single point with density of states, 2 runs (8 atoms, 256 k-points, 1,800-point k-mesh for the density of states): 67 s each on 4 vCPUs (Intel Xeon).", "Of these, the runs added for the analysis of the shells (methods run: r²SCAN) used 4.5 vCPU-minutes.", "Of these, the runs added for the analysis of the Fermi level (methods run: r²SCAN) used 4.5 vCPU-minutes.", "A calculation may also rest on runs that weren't added for it."]}}